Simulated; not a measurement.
{"material": "Cm ScAl₃N₄(010) [wurtzite (11-20)] on Fddd Ag₂SO₄(001)", "family": "junctions of semiconductors and insulators", "design": {"substrate": "Ag2SO4", "film": "ScAl3N4", "fit": 1}, "method": "One abrupt interface between two stoichiometric slabs in vacuum, at 0 K, with the film strained to the substrate. Indices are on the axes of each space group's standard setting. Each crystal was relaxed beforehand in r²SCAN+rVV10 in VASP. The learned potential PET-MAD ranked its faces and endings, and with D3 chose the arrangement, and but for magnetic metals and some other magnets set the film's thinning and inner displacements and each slab's far face, which DFT holds as they are. r²SCAN+rVV10 in our DFT code (PAW, 480 eV, dipole correction) relaxed up to 6 Å on each side of the interface, and the same atoms of each slab alone, for up to three pairs of endings. The values are those of the pair with the highest work of separation less the cost of its two cuts, which is the potential's less what the bare slabs gain in DFT. Band edges are those of the unstrained bulk crystals in HSE06, plus any spin–orbit shift from r²SCAN in VASP, lined up by the atoms' potentials in each slab's middle, and followed to the interface along any field there.", "check_against_measurements": {"summary": "The valence offsets were compared with published measurements on 103 pairs, whatever face was measured, and the conduction offsets on 40, many of them derived from measured gaps. They were 0.91 and 0.93 eV off (root mean square). Half of the valence offsets were within 0.38 eV, but 19 missed by over 1 eV, and the worst by 3.9 eV. Sorted afterwards, those with a face that is said to be made neutral by a partly filled plane, or with a warning of a field, did no better than predicting no change, and those with a gap of over 6 eV were about 1.2 eV off. The work and the dipole are unchecked. About a fifth of the library was added after this comparison: most of its magnets, ordered alloys and semimetals, every crystal of over 24 atoms, and those with Pr, Nd or a noble gas.", "properties": {"valence offset": {"bar": "missed, with a mean error in a change of 0.92 eV, against a bar of 0.35 and 1.76 for predicting no change", "least_change_taken_as_resolved": "0.95 eV"}, "conduction offset": {"bar": "missed, with a mean error in a change of 0.70 eV, against a bar of 0.35 and 1.42 for predicting no change", "least_change_taken_as_resolved": "0.95 eV"}}}, "known_limit": "Our DFT code often warns that a k-mesh, which is shifted off Γ, lacks the crystal's symmetry. For 107 bulk crystals with that warning, the HSE06 gaps were within 0.1 eV of VASP's. Its effect on the slabs is untested.", "warnings": ["ScAl₃N₄ is a small ordered cell, which stands for a crystal whose mixed atoms are usually disordered. Its gap and band edges may differ from a random one's by a few tenths of an eV.", "Nothing tests how far the two crystals would react in time, or whether this interface could be grown. Other faces, endings or oxygen contents can give very different values."], "caution": "Some of these results are doubtful; see the notes after them.", "substrate": {"formula": "Ag2SO4", "space_group": "Fddd", "lattice_lengths_A": [5.774, 10.155, 12.617], "face": "(001)", "cells_in_the_ending": 1, "outer_planes_before_relaxing": "O₂, Ag₂S at 0.9 Å, O₂ at 1.7 Å", "on_the_relaxed_bare_face": "each element's outermost atom lies at a depth of 0.0 Å for O, 0.9 Å for Ag and 1.0 Å for S", "hse06_gap_eV": 3.16, "r2scan_rvv10_gap_without_spin_orbit_coupling_eV": 1.77, "spin_orbit_coupling_included": true, "bare_ionisation_energy_eV": 6.99, "bare_electron_affinity_eV": 3.83}, "film": {"formula": "ScAl3N4", "space_group": "Cm", "lattice_lengths_A": [11.554, 3.202, 5.592], "face": "(010)", "cells_in_the_ending": 1, "outer_planes_before_relaxing": "ScAl₃N₄, ScAl₃N₄ at 1.6 Å", "on_the_relaxed_bare_face": "each element's outermost atom lies at a depth of 0.0 Å for Sc, 0.1 Å for N and 0.5 Å for Al", "note": "The lattice lengths are the unstrained crystal's, and the bare levels the strained film's.", "hse06_gap_eV": 5.04, "r2scan_rvv10_gap_without_spin_orbit_coupling_eV": 4.23, "spin_orbit_coupling_included": false, "bare_ionisation_energy_eV": 6.08, "bare_electron_affinity_eV": 1.04}, "fit": "1 cell of ScAl₃N₄(010) on 2 of Ag₂SO₄(001), with [001] along [100], in 58.6 Å² and 180 atoms; the film is strained by +3.3% and +0.4% in the plane and −1.1% along its normal", "values": {"valence_offset_eV": 0.47, "conduction_offset_eV": 2.35, "work_of_separation_J_per_m2": 1.6, "shortest_distance_across_A": 1.92, "interface_dipole_eV": -0.44, "alignment": "staggered (type II), with the lower conduction edge in Ag₂SO₄ and the higher valence edge in ScAl₃N₄"}, "standard_errors": {}, "definitions": {"valence_offset_eV": "The film's valence edge less the substrate's.", "conduction_offset_eV": "The film's conduction edge less the substrate's.", "work_of_separation_J_per_m2": "The energy to part the interface into two relaxed slabs, with the film still strained.", "shortest_distance_across_A": "The shortest distance between an atom of the substrate and one of the film.", "interface_dipole_eV": "How far joining raises the film's levels against the substrate's, from where a common vacuum level puts them."}, "search": ["the learned potential PET-MAD, with D3's dispersion, relaxed 32 placings, and has a work of separation of 1.65 J/m² for this one", "Ag₂SO₄ ends, before relaxing and in one cell of its face, in O₂, Ag₂S at 0.9 Å, O₂ at 1.7 Å", "ScAl₃N₄ ends, before relaxing and in one cell of its face, in ScAl₃N₄, ScAl₃N₄ at 1.6 Å", "ScAl₃N₄'s indices are on its ordered cell's axes, and its (010) is the (11-20) face of its parent wurtzite"], "other_endings": [], "bonding": "shortest distance across 1.92 Å (Al–O, the film's atom first); contacts within 1.17 times their covalent radii and 0.7 Å of both atoms' shortest: Al–O 5.1 per nm² at 1.92–1.95 Å, Sc–O 1.7 per nm² at 2.15 Å, N–Ag 5.1 per nm² at 2.17–2.22 Å", "structure": {"cell_A": [[5.774, 0.0, 0.0], [0.0, 10.155, 0.0], [0.0, 0.0, 50.4]], "symbols": "O O Ag Ag S O O O O Ag Ag S O O O O Ag Ag S O O O O Ag Ag S O O O O Ag Ag S O O O O Ag Ag S O O O O Ag Ag S O O O O Ag Ag S O O O O Ag Ag S O O O O Ag Ag S O O O O Ag Ag S O O O O Ag Ag S O O Sc Al Al Al N N N N Sc Al Al Al N N N N Sc Al Al Al N N N N Sc Al Al Al N N N N Sc Al Al Al N N N N Sc Al Al Al N N N N Sc Al Al Al N N N N Sc Al Al Al N N N N Sc Al Al Al N N N N Sc Al Al Al N N N N Sc Al Al Al N N N N Sc Al Al Al N N N N", "substrate_atoms": 84, "positions_from_the_learned_potential_A": [[2.29, 1.65, 6.75], [0.59, 3.42, 6.75], [4.4, 4.31, 7.67], [4.27, 0.81, 7.68], [1.44, 2.54, 7.58], [2.32, 3.41, 8.44], [0.58, 1.67, 8.45], [4.92, 4.21, 10.04], [3.74, 0.87, 10.04], [2.84, 3.27, 10.82], [0.04, 1.81, 10.82], [2.89, 0.0, 10.89], [2.04, 0.87, 11.75], [0.84, 4.21, 11.75], [5.17, 1.67, 13.19], [3.49, 3.41, 13.19], [1.44, 4.38, 14.05], [1.44, 0.7, 14.05], [4.33, 2.54, 14.05], [5.17, 3.41, 14.91], [3.49, 1.67, 14.91], [2.04, 4.21, 16.35], [0.84, 0.87, 16.35], [5.77, 3.24, 17.2], [2.89, 1.84, 17.2], [5.77, 0.0, 17.2], [4.93, 0.87, 18.06], [3.73, 4.21, 18.06], [2.16, 1.56, 19.69], [0.59, 3.4, 19.7], [4.18, 4.37, 20.38], [4.26, 0.93, 20.47], [1.39, 2.49, 20.56], [2.29, 3.25, 21.45], [0.46, 1.67, 21.42], [5.17, 4.18, 22.6], [3.69, 1.02, 24.7], [3.46, 3.73, 24.67], [0.67, 1.92, 23.68], [3.06, 10.01, 23.97], [1.78, 9.65, 24.73], [1.01, 4.61, 24.36], [5.18, 6.73, 6.75], [3.48, 8.5, 6.75], [1.52, 9.39, 7.67], [1.38, 5.89, 7.68], [4.33, 7.62, 7.58], [5.21, 8.48, 8.44], [3.46, 6.75, 8.45], [2.03, 9.29, 10.04], [0.85, 5.94, 10.04], [5.73, 8.35, 10.82], [2.93, 6.89, 10.82], [5.77, 5.08, 10.89], [4.93, 5.95, 11.75], [3.73, 9.29, 11.75], [2.29, 6.75, 13.19], [0.6, 8.48, 13.19], [4.33, 9.46, 14.05], [4.33, 5.78, 14.05], [1.44, 7.62, 14.05], [2.29, 8.48, 14.91], [0.6, 6.75, 14.91], [4.93, 9.29, 16.35], [3.73, 5.95, 16.35], [2.89, 8.31, 17.2], [5.77, 6.92, 17.2], [2.89, 5.08, 17.2], [2.04, 5.95, 18.06], [0.84, 9.29, 18.06], [5.2, 6.79, 19.6], [3.49, 8.52, 19.5], [1.54, 9.34, 20.43], [1.64, 5.75, 20.26], [4.36, 7.71, 20.4], [5.23, 8.71, 21.12], [3.55, 6.96, 21.37], [2.69, 0.3, 22.64], [1.06, 6.01, 22.43], [0.36, 8.59, 23.19], [2.44, 6.81, 24.38], [0.13, 5.24, 23.28], [4.95, 6.22, 23.86], [3.89, 8.8, 23.95], [1.87, 1.43, 43.65], [3.65, 3.72, 43.07], [2.16, 6.3, 43.19], [3.56, 8.89, 43.16], [3.79, 1.95, 43.35], [2.01, 4.49, 43.29], [3.69, 7.14, 43.56], [1.94, 9.64, 43.28], [4.84, 6.5, 42.01], [0.96, 8.95, 41.87], [4.8, 1.32, 41.91], [0.91, 3.87, 41.87], [1.09, 7.03, 41.87], [4.82, 9.49, 41.86], [0.79, 2.0, 41.99], [4.83, 4.4, 41.83], [1.92, 1.38, 40.36], [3.88, 3.81, 40.24], [1.98, 6.39, 40.28], [3.82, 8.95, 40.25], [3.95, 1.89, 40.28], [1.96, 4.4, 40.28], [3.74, 7.06, 40.35], [1.93, 9.45, 40.26], [4.83, 6.44, 38.71], [1.0, 8.88, 38.71], [4.86, 1.31, 38.71], [0.96, 3.87, 38.71], [1.09, 6.96, 38.71], [4.87, 9.48, 38.71], [0.84, 1.99, 38.72], [4.83, 4.35, 38.71], [1.94, 1.37, 37.13], [3.89, 3.8, 37.13], [1.97, 6.39, 37.13], [3.84, 8.95, 37.13], [3.98, 1.88, 37.13], [1.98, 4.4, 37.13], [3.72, 7.06, 37.13], [1.95, 9.43, 37.13], [4.83, 6.44, 35.55], [1.0, 8.88, 35.55], [4.86, 1.31, 35.55], [0.96, 3.87, 35.55], [1.09, 6.96, 35.55], [4.87, 9.48, 35.55], [0.84, 1.99, 35.55], [4.83, 4.35, 35.55], [1.94, 1.37, 33.96], [3.89, 3.8, 33.96], [1.97, 6.39, 33.96], [3.84, 8.95, 33.96], [3.98, 1.88, 33.96], [1.98, 4.4, 33.96], [3.72, 7.06, 33.96], [1.95, 9.43, 33.96], [4.83, 6.44, 32.38], [1.0, 8.88, 32.38], [4.86, 1.31, 32.38], [0.96, 3.87, 32.38], [1.09, 6.96, 32.38], [4.87, 9.48, 32.38], [0.84, 1.99, 32.38], [4.83, 4.35, 32.38], [1.93, 1.38, 30.74], [3.87, 3.8, 30.82], [1.98, 6.39, 30.79], [3.84, 8.95, 30.84], [3.96, 1.9, 30.81], [1.95, 4.39, 30.78], [3.73, 7.06, 30.79], [1.96, 9.45, 30.84], [4.84, 6.44, 29.19], [1.02, 8.92, 29.27], [4.84, 1.32, 29.22], [0.9, 3.87, 29.21], [1.09, 6.99, 29.22], [4.89, 9.51, 29.34], [0.83, 1.99, 29.12], [4.79, 4.36, 29.26], [1.89, 1.46, 27.44], [3.8, 3.85, 27.68], [1.99, 6.39, 27.64], [3.91, 8.97, 27.76], [3.92, 1.93, 27.62], [1.87, 4.41, 27.59], [3.73, 7.1, 27.61], [2.07, 9.54, 27.76], [4.87, 6.69, 25.95], [1.05, 8.91, 26.35], [4.89, 1.12, 26.19], [0.63, 3.93, 26.13], [1.11, 7.07, 26.14], [5.11, 9.48, 26.43], [0.65, 2.1, 25.83], [4.71, 4.63, 26.27]], "relaxed_positions_A": [[2.29, 1.65, 6.75], [0.59, 3.42, 6.75], [4.4, 4.31, 7.67], [4.27, 0.81, 7.68], [1.44, 2.54, 7.58], [2.32, 3.41, 8.44], [0.58, 1.67, 8.45], [4.92, 4.21, 10.04], [3.74, 0.87, 10.04], [2.84, 3.27, 10.82], [0.04, 1.81, 10.82], [2.89, 0.0, 10.89], [2.04, 0.87, 11.75], [0.84, 4.21, 11.75], [5.17, 1.67, 13.19], [3.49, 3.41, 13.19], [1.44, 4.38, 14.05], [1.44, 0.7, 14.05], [4.33, 2.54, 14.05], [5.17, 3.41, 14.91], [3.49, 1.67, 14.91], [2.04, 4.21, 16.35], [0.84, 0.87, 16.35], [5.77, 3.24, 17.2], [2.89, 1.84, 17.2], [5.77, 0.0, 17.2], [4.93, 0.87, 18.06], [3.73, 4.21, 18.06], [2.16, 1.59, 19.6], [0.57, 3.41, 19.6], [4.2, 4.4, 20.38], [4.24, 0.88, 20.47], [1.38, 2.52, 20.47], [2.27, 3.29, 21.35], [0.46, 1.69, 21.33], [5.15, 4.19, 22.54], [3.7, 1.02, 24.64], [3.44, 3.75, 24.65], [0.68, 1.93, 23.61], [3.06, 10.02, 23.91], [1.8, 9.65, 24.68], [0.98, 4.6, 24.31], [5.18, 6.73, 6.75], [3.48, 8.5, 6.75], [1.52, 9.39, 7.67], [1.38, 5.89, 7.68], [4.33, 7.62, 7.58], [5.21, 8.48, 8.44], [3.46, 6.75, 8.45], [2.03, 9.29, 10.04], [0.85, 5.94, 10.04], [5.73, 8.35, 10.82], [2.93, 6.89, 10.82], [5.77, 5.08, 10.89], [4.93, 5.95, 11.75], [3.73, 9.29, 11.75], [2.29, 6.75, 13.19], [0.6, 8.48, 13.19], [4.33, 9.46, 14.05], [4.33, 5.78, 14.05], [1.44, 7.62, 14.05], [2.29, 8.48, 14.91], [0.6, 6.75, 14.91], [4.93, 9.29, 16.35], [3.73, 5.95, 16.35], [2.89, 8.31, 17.2], [5.77, 6.92, 17.2], [2.89, 5.08, 17.2], [2.04, 5.95, 18.06], [0.84, 9.29, 18.06], [5.19, 6.79, 19.53], [3.47, 8.52, 19.47], [1.57, 9.39, 20.47], [1.63, 5.78, 20.24], [4.36, 7.71, 20.35], [5.24, 8.7, 21.07], [3.57, 6.94, 21.32], [2.66, 0.35, 22.59], [1.05, 6.01, 22.39], [0.36, 8.55, 23.18], [2.47, 6.79, 24.35], [0.12, 5.24, 23.23], [4.95, 6.23, 23.82], [3.89, 8.82, 23.83], [1.89, 1.42, 43.62], [3.66, 3.71, 43.05], [2.17, 6.29, 43.16], [3.58, 8.88, 43.13], [3.8, 1.94, 43.32], [2.02, 4.48, 43.26], [3.71, 7.13, 43.53], [1.95, 9.64, 43.25], [4.86, 6.49, 41.99], [0.98, 8.95, 41.84], [4.81, 1.31, 41.88], [0.93, 3.86, 41.84], [1.1, 7.02, 41.84], [4.84, 9.48, 41.84], [0.8, 1.99, 41.97], [4.84, 4.39, 41.8], [1.93, 1.37, 40.33], [3.89, 3.8, 40.21], [1.99, 6.39, 40.25], [3.83, 8.94, 40.22], [3.97, 1.88, 40.25], [1.98, 4.39, 40.25], [3.75, 7.05, 40.32], [1.94, 9.44, 40.23], [4.85, 6.43, 38.69], [1.02, 8.87, 38.69], [4.87, 1.3, 38.69], [0.97, 3.86, 38.69], [1.1, 6.95, 38.69], [4.88, 9.47, 38.69], [0.85, 1.98, 38.69], [4.85, 4.34, 38.69], [1.96, 1.36, 37.1], [3.91, 3.79, 37.1], [1.99, 6.38, 37.1], [3.86, 8.94, 37.1], [3.99, 1.87, 37.1], [1.99, 4.39, 37.1], [3.74, 7.06, 37.1], [1.96, 9.42, 37.1], [4.85, 6.43, 35.52], [1.02, 8.87, 35.52], [4.87, 1.3, 35.52], [0.97, 3.86, 35.52], [1.1, 6.95, 35.52], [4.88, 9.47, 35.52], [0.85, 1.98, 35.52], [4.85, 4.34, 35.52], [1.96, 1.36, 33.94], [3.91, 3.79, 33.94], [1.99, 6.38, 33.94], [3.86, 8.94, 33.94], [3.99, 1.87, 33.94], [1.99, 4.39, 33.94], [3.74, 7.06, 33.94], [1.96, 9.42, 33.94], [4.85, 6.43, 32.35], [1.02, 8.87, 32.35], [4.87, 1.3, 32.35], [0.97, 3.86, 32.35], [1.1, 6.95, 32.35], [4.88, 9.47, 32.35], [0.85, 1.98, 32.35], [4.85, 4.34, 32.35], [1.94, 1.38, 30.72], [3.89, 3.79, 30.79], [1.99, 6.37, 30.77], [3.86, 8.94, 30.81], [3.97, 1.89, 30.77], [1.97, 4.38, 30.75], [3.74, 7.05, 30.76], [1.98, 9.45, 30.81], [4.85, 6.44, 29.16], [1.05, 8.91, 29.24], [4.85, 1.3, 29.19], [0.91, 3.86, 29.18], [1.11, 6.98, 29.19], [4.9, 9.49, 29.29], [0.84, 1.97, 29.08], [4.8, 4.35, 29.23], [1.91, 1.46, 27.39], [3.82, 3.84, 27.65], [2.0, 6.38, 27.6], [3.91, 8.96, 27.72], [3.94, 1.92, 27.58], [1.88, 4.39, 27.55], [3.74, 7.09, 27.58], [2.08, 9.54, 27.72], [4.87, 6.69, 25.92], [1.06, 8.9, 26.31], [4.89, 1.1, 26.15], [0.63, 3.91, 26.1], [1.13, 7.06, 26.09], [5.1, 9.45, 26.37], [0.66, 2.09, 25.78], [4.72, 4.62, 26.24]], "largest_force_eV_per_A": 0.051}, "notes_on_the_results": {"warnings": ["The joined cell has rearranged, moving an atom of O in Ag₂SO₄ by 2.0 Å, and another search could end elsewhere.", "Alone, the slab of Ag₂SO₄ has rearranged, moving an atom of O by 1.5 Å. Its bare levels are that slab's, and the work is measured against it."]}, "run_times": ["structure search with the learned potential PET-MAD and D3 (180 atoms): 625 s on 16 vCPUs (AMD EPYC).", "r²SCAN+rVV10 potentials and edges of a bulk crystal in our DFT code, 2 runs (8 to 14 atoms): 4 to 7 s each on 16 vCPUs (AMD EPYC).", "HSE06 band edges of a bulk crystal in our DFT code, 2 runs (8 to 14 atoms): 8 to 24 s each on 16 vCPUs (AMD EPYC).", "r²SCAN+rVV10 relaxation of a slab in our DFT code, 3 runs (84 to 180 atoms): 58 to 1,407 s each on 16 vCPUs (AMD EPYC, Intel Xeon).", "r²SCAN+rVV10 single point of a slab in our DFT code, 3 runs (84 to 180 atoms): 32 to 244 s each on 16 vCPUs (AMD EPYC, Intel Xeon)."]}